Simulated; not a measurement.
{"material": "Pm-3m PrMg(110) on Pbam Bi₂Al₄O₉(010)", "family": "metals on semiconductors and insulators", "design": {"substrate": "Bi2Al4O9", "film": "PrMg", "fit": 1}, "method": "One abrupt interface between two stoichiometric slabs in vacuum, at 0 K, with the film strained to the substrate. Indices are on the axes of each space group's standard setting. Each crystal was relaxed beforehand in r²SCAN+rVV10 in VASP. The learned potential PET-MAD ranked its faces and endings, and with D3 chose the arrangement, and but for magnetic metals and some other magnets set the film's thinning and inner displacements and each slab's far face, which DFT holds as they are. r²SCAN+rVV10 in our DFT code (PAW, 480 eV, dipole correction) relaxed up to 6 Å on each side of the interface, and the same atoms of each slab alone, for up to three pairs of endings. The values are those of the pair with the highest work of separation less the cost of its two cuts, which is the potential's less what the bare slabs gain in DFT. Band edges are those of the unstrained bulk crystals in HSE06, plus any spin–orbit shift from r²SCAN in VASP, lined up by the atoms' potentials in each slab's middle, and followed to the interface along any field there.", "check_against_measurements": {"summary": "The barriers were compared with published measurements on 249 pairs, whatever face was measured and with a pair's two barriers related by its measured gap, and were 0.45 eV off for electrons and 0.53 for holes (root mean square), with the largest misses on wide gaps. Their differences between two substrates under one metal beat predicting none, though for electrons only narrowly without the gaps of over 5 eV, but those between two metals on one substrate didn't: they were 0.44 eV off against 0.38, though 70% of those measured at 0.2 eV or more had the right sign. The works were compared with those of 62 pairs, mostly from liquid drops on ceramics or glass and then raised by 28% (the median by which the solid metals' calculated surface energies exceed their liquids' measured surface tensions), and were 0.76 J/m² too high on average, most of all on nitrides, SiC and diamond, and their differences were worse than predicting none (1.04 against 0.54 J/m²). The dipole is unchecked. Where two metals' barriers were calculated to differ by 0.65 eV or more, the measured difference was typically a third of that, so a ranking of metals is the calculation's, and may not hold in real contacts. The 25 electron barriers that were calculated at 0.6 eV or less, with 1.5 eV or more for holes, were 0.5 eV too low on average. About a fifth of the library was added after this comparison: most of its magnets, ordered alloys and semimetals, every crystal of over 24 atoms, and those with Pr, Nd or a noble gas. Eleven electron barriers with those metals, seven of them Cr's, were then 0.77 eV off, or 0.43 without Cr on BN, which was 2.2 eV too low. Three more were stopped unfinished.", "properties": {"electron barrier": {"bar": "missed, with an error in a change of substrate of 0.63 eV, against a bar of 0.40 and 1.31 for predicting no change", "least_change_taken_as_resolved": "0.65 eV"}, "hole barrier": {"bar": "missed, with an error in a change of substrate of 0.80 eV, against a bar of 0.40 and 1.71 for predicting no change", "least_change_taken_as_resolved": "0.8 eV"}}, "failed": {"a barrier's change between two metals on one substrate": "an error of 0.44 eV, against a bar of 0.40 and 0.38 for predicting no change", "work of separation": "an error in a change of 1.04 J/m², against a bar of 0.45 and 0.54 for predicting no change"}}, "known_limit": "Against measurements of liquid metals on crystals with a gap, this method's works of separation did worse than predicting no change. They are those of ideal, clean faces, and can be many times the measured ones, above all on diamond, SiC and nitrides.", "warnings": ["The 4f electrons of Pr are held in the core, as for a trivalent atom, by pslibrary's PAW files with an added f projector that was set by agreement with VASP.", "Only those faces of Bi₂Al₄O₉ that have small cells were tried, so it may have one of lower energy.", "Nothing tests how far the two crystals would react in time, or whether this interface could be grown. Other faces, endings or oxygen contents can give very different values."], "caution": "Some of these results are doubtful; see the notes after them.", "substrate": {"formula": "Bi2Al4O9", "space_group": "Pbam", "lattice_lengths_A": [7.695, 8.102, 5.677], "face": "(010)", "cells_in_the_ending": 1, "outer_planes_before_relaxing": "Bi, O₂ at 0.3 Å, Al at 1.4 Å, O₂ at 2.1 Å", "on_the_relaxed_bare_face": "each element's outermost atom lies at a depth of 0.0 Å for Bi, 0.3 Å for O and 1.5 Å for Al", "hse06_gap_eV": 3.86, "r2scan_rvv10_gap_without_spin_orbit_coupling_eV": 3.17, "spin_orbit_coupling_included": true, "bare_ionisation_energy_eV": 6.43, "bare_electron_affinity_eV": 2.57}, "film": {"formula": "PrMg", "space_group": "Pm-3m", "lattice_lengths_A": [3.909, 3.909, 3.909], "face": "(110)", "cells_in_the_ending": 1, "outer_planes_before_relaxing": "PrMg, PrMg at 2.8 Å", "on_the_relaxed_bare_face": "each element's outermost atom lies at a depth of 0.0 Å for Mg and 0.2 Å for Pr", "note": "The lattice lengths are the unstrained crystal's, and the bare levels the strained film's.", "bare_work_function_eV": 3.47}, "fit": "2 cells of PrMg(110) on 1 of Bi₂Al₄O₉(010), with [1-10] along [001], in 43.7 Å² and 95 atoms; the film is strained by +2.7% and −1.6% in the plane and +0.5% along its normal", "values": {"electron_barrier_eV": -0.17, "hole_barrier_eV": 4.02, "work_of_separation_J_per_m2": 3.34, "shortest_distance_across_A": 1.87, "interface_dipole_eV": 1.06}, "standard_errors": {"electron_barrier_eV": 0.2, "hole_barrier_eV": 0.2, "interface_dipole_eV": 0.2}, "definitions": {"electron_barrier_eV": "The substrate's conduction edge less the Fermi level.", "hole_barrier_eV": "The Fermi level less the substrate's valence edge.", "work_of_separation_J_per_m2": "The energy to part the interface into two relaxed slabs, with the film still strained.", "shortest_distance_across_A": "The shortest distance between an atom of the substrate and one of the film.", "interface_dipole_eV": "How far joining raises the film's levels against the substrate's, from where a common vacuum level puts them.", "standard_errors": "Rough allowances for tied endings, a field in a slab, charge in r²SCAN's bands or a semimetal's gap on the k-mesh. They aren't statistical, and leave out the method's own error."}, "search": ["the learned potential PET-MAD, with D3's dispersion, relaxed 32 placings, and has a work of separation of 3.54 J/m² for this one", "Bi₂Al₄O₉ ends, before relaxing and in one cell of its face, in Bi, O₂ at 0.3 Å, Al at 1.4 Å, O₂ at 2.1 Å", "PrMg ends, before relaxing and in one cell of its face, in PrMg, PrMg at 2.8 Å", "the potential has no spin, and was given La in place of Pr"], "other_endings": [], "bonding": "shortest distance across 1.87 Å (Mg–O, the film's atom first); contacts within 1.17 times their covalent radii and 0.7 Å of both atoms' shortest: Mg–O 9.2 per nm² at 1.87–2.14 Å, Pr–O 6.9 per nm² at 2.57–2.65 Å, Pr–Al 4.6 per nm² at 3.11–3.27 Å, Pr–Bi 2.3 per nm² at 3.44 Å", "structure": {"cell_A": [[5.677, 0.0, 0.0], [0.0, 7.695, 0.0], [0.0, 0.0, 48.0]], "symbols": "Bi O O Al O O Al Al O O O Al Bi O O O O Bi Al O O Al Al O O O Al Bi O O O O Bi Al O O Al Al O O O Al Bi O O O O Bi Al O O Al Al O O O Al Bi O O O O Bi Al O O Al Al O O O Al O O Bi Pr Mg Pr Mg Pr Mg Pr Mg Pr Mg Pr Mg Pr Mg Pr Mg Pr Mg Pr Mg", "substrate_atoms": 75, "positions_from_the_learned_potential_A": [[5.57, 1.95, 7.05], [1.67, 2.85, 7.3], [4.44, 3.17, 8.22], [2.82, 2.62, 8.58], [2.89, 0.83, 8.87], [0.07, 0.73, 8.81], [4.26, 7.64, 9.74], [1.49, 7.62, 9.74], [2.35, 3.44, 10.05], [0.03, 6.53, 10.2], [2.86, 6.43, 10.11], [2.77, 4.88, 10.95], [0.13, 2.69, 10.94], [1.45, 0.92, 11.29], [4.27, 0.93, 11.28], [4.23, 4.78, 11.98], [1.39, 4.86, 12.07], [5.62, 6.42, 12.34], [2.87, 1.15, 12.37], [2.83, 2.78, 12.99], [0.0, 2.75, 13.13], [1.48, 3.85, 13.68], [4.2, 3.85, 13.68], [2.84, 0.0, 13.68], [0.0, 4.95, 14.24], [2.84, 4.91, 14.39], [2.84, 6.55, 14.99], [0.0, 1.28, 15.02], [1.42, 2.87, 15.35], [4.26, 2.87, 15.35], [4.26, 6.72, 16.06], [1.42, 6.72, 16.06], [0.0, 5.13, 16.39], [2.84, 2.7, 16.42], [2.84, 1.06, 17.03], [0.0, 1.1, 17.18], [4.2, 0.0, 17.73], [1.48, 0.0, 17.73], [2.84, 3.85, 17.73], [0.0, 6.59, 18.29], [2.84, 6.64, 18.44], [2.84, 4.99, 19.05], [0.0, 2.56, 19.07], [1.42, 0.97, 19.4], [4.26, 0.97, 19.4], [4.26, 4.82, 20.11], [1.42, 4.82, 20.11], [0.0, 6.41, 20.45], [2.84, 1.14, 20.47], [2.84, 2.79, 21.08], [0.0, 2.75, 21.23], [1.48, 3.85, 21.78], [4.2, 3.85, 21.78], [2.84, 0.0, 21.78], [5.68, 4.92, 22.39], [2.84, 4.89, 22.5], [2.83, 6.53, 23.05], [0.01, 1.32, 23.1], [1.43, 2.88, 23.49], [4.25, 2.88, 23.48], [4.21, 6.69, 24.17], [1.45, 6.69, 24.17], [5.66, 5.04, 24.49], [2.84, 2.76, 24.57], [2.83, 1.15, 25.34], [5.67, 1.14, 25.31], [4.24, 0.0, 25.7], [1.42, 7.69, 25.7], [2.89, 4.03, 25.75], [5.66, 6.7, 26.39], [2.83, 6.82, 26.72], [2.84, 5.07, 27.09], [4.09, 4.81, 28.39], [1.51, 4.82, 28.28], [5.47, 0.91, 29.57], [2.01, 6.47, 40.94], [4.85, 0.7, 40.95], [4.85, 6.48, 38.19], [2.01, 0.7, 38.21], [2.01, 6.48, 35.37], [4.85, 0.71, 35.37], [5.41, 6.52, 32.63], [2.6, 0.8, 32.69], [2.54, 2.86, 29.4], [5.63, 5.96, 28.09], [2.01, 2.63, 40.94], [4.85, 4.55, 40.95], [4.85, 2.63, 38.19], [2.01, 4.55, 38.21], [2.01, 2.63, 35.37], [4.85, 4.55, 35.37], [5.4, 2.54, 32.71], [2.58, 4.45, 32.41], [2.69, 6.61, 29.79], [5.28, 4.32, 30.18]], "relaxed_positions_A": [[5.57, 1.95, 7.05], [1.67, 2.85, 7.3], [4.44, 3.17, 8.22], [2.82, 2.62, 8.58], [2.89, 0.83, 8.87], [0.07, 0.73, 8.81], [4.26, 7.64, 9.74], [1.49, 7.62, 9.74], [2.35, 3.44, 10.05], [0.03, 6.53, 10.2], [2.86, 6.43, 10.11], [2.77, 4.88, 10.95], [0.13, 2.69, 10.94], [1.45, 0.92, 11.29], [4.27, 0.93, 11.28], [4.23, 4.78, 11.98], [1.39, 4.86, 12.07], [5.62, 6.42, 12.34], [2.87, 1.15, 12.37], [2.83, 2.78, 12.99], [0.0, 2.75, 13.13], [1.48, 3.85, 13.68], [4.2, 3.85, 13.68], [2.84, 0.0, 13.68], [0.0, 4.95, 14.24], [2.84, 4.91, 14.39], [2.84, 6.55, 14.99], [0.0, 1.28, 15.02], [1.42, 2.87, 15.35], [4.26, 2.87, 15.35], [4.26, 6.72, 16.06], [1.42, 6.72, 16.06], [0.0, 5.13, 16.39], [2.84, 2.7, 16.42], [2.84, 1.06, 17.03], [0.0, 1.1, 17.18], [4.2, 0.0, 17.73], [1.48, 0.0, 17.73], [2.84, 3.85, 17.73], [0.0, 6.59, 18.29], [2.84, 6.64, 18.44], [2.84, 4.99, 19.05], [0.0, 2.56, 19.07], [1.42, 0.97, 19.4], [4.26, 0.97, 19.4], [4.26, 4.82, 20.11], [1.42, 4.82, 20.11], [0.0, 6.41, 20.45], [2.84, 1.14, 20.47], [2.84, 2.79, 21.08], [0.0, 2.75, 21.23], [1.48, 3.85, 21.78], [4.2, 3.85, 21.78], [2.84, 0.0, 21.78], [5.67, 4.95, 22.36], [2.84, 4.9, 22.47], [2.83, 6.53, 23.06], [0.0, 1.32, 23.16], [1.43, 2.89, 23.48], [4.25, 2.89, 23.47], [4.23, 6.72, 24.15], [1.44, 6.71, 24.15], [5.66, 5.07, 24.52], [2.84, 2.77, 24.58], [2.83, 1.16, 25.32], [5.67, 1.14, 25.33], [4.23, -0.0, 25.72], [1.43, 7.68, 25.72], [2.87, 4.08, 25.72], [5.67, 6.67, 26.35], [2.83, 6.81, 26.68], [2.83, 5.06, 27.13], [4.1, 4.85, 28.39], [1.5, 4.85, 28.31], [5.48, 0.92, 29.64], [2.66, 6.44, 40.98], [5.5, 0.67, 40.99], [5.5, 6.44, 38.23], [2.66, 0.67, 38.25], [2.66, 6.44, 35.42], [5.5, 0.67, 35.42], [5.5, 6.43, 32.62], [2.66, 0.73, 32.72], [2.58, 2.87, 29.54], [5.64, 6.07, 28.12], [2.66, 2.59, 40.98], [5.5, 4.52, 40.99], [5.5, 2.6, 38.23], [2.66, 4.52, 38.25], [2.66, 2.6, 35.42], [5.5, 4.52, 35.42], [5.5, 2.57, 32.66], [2.66, 4.47, 32.5], [2.69, 6.55, 29.86], [5.35, 4.31, 30.04]], "largest_force_eV_per_A": 0.068}, "notes_on_the_results": {"warnings": ["The Fermi level has reached r²SCAN's own conduction band, whose carriers hold it back, so the barriers are less sure. The edges are read just behind the relaxed atoms.", "A negative barrier's size isn't reliable, since the edges were corrected after the charge had settled, and the k-mesh misses the band's extremum. It means that there is little or no barrier, and that the other is about the gap.", "The joined cell has rearranged, moving an atom of Bi in Bi₂Al₄O₉ by 2.5 Å and an atom of Pr in PrMg by 3.7 Å, and another search could end elsewhere.", "The crystals have begun to react or mix, and the values include that. These atoms have lost at least half of their shortest bonds to their own crystal, and are bonded to the other: 1 Bi of Bi₂Al₄O₉ (from O to Mg) and 1 Mg of PrMg (from Pr to O)."]}, "run_times": ["structure search with the learned potential PET-MAD and D3 (95 atoms): 325 s on 16 vCPUs (AMD EPYC).", "r²SCAN+rVV10 potentials and edges of a bulk crystal in our DFT code (30 atoms): 7 s on 16 vCPUs (AMD EPYC).", "HSE06 band edges of a bulk crystal in our DFT code (30 atoms): 16 s on 60 vCPUs (AMD EPYC).", "r²SCAN+rVV10 relaxation of a slab in our DFT code, 3 runs (20 to 95 atoms): 59 to 545 s each on 16 vCPUs (Intel Xeon).", "r²SCAN+rVV10 single point of a slab in our DFT code, 3 runs (20 to 95 atoms): 33 to 271 s each on 16 vCPUs (Intel Xeon)."]}